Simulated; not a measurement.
{"property": "local vibrational modes of a defect", "host": "4H-SiC", "formula": "SiC", "defect": "Ga on a site of Si paired with Si on a site of C", "symbol": "Ga_Si–Si_C", "charge": "0", "space_group_of_the_host": "P6_3mc", "series": ["Local modes of Si on a site of C paired with another defect, in 4H-SiC", "Local modes of Ga_Si–Si_C in 4H-SiC, by charge", "Local modes of Ga_Si–Si_C(0) across hosts"], "method": "Every value is calculated by DFT, and not measured, in the plane-wave PAW program VASP 6.6.1, and is in the meta-GGA r²SCAN unless it's under another method's name. The cell has 96 sites, on the lattice of r²SCAN in our DFT code, with one mean-value k-point, a cutoff of 500 eV and the PAW files C_GW_new, Ga_d_GW and Si. Each run began with a rough one in PBEsol. The form and spin that it starts from were the lowest at this charge in HSE06, in a search of many sites, shapes and spins in our DFT code, on an earlier build, in which this charge is stable for some Fermi levels. That leaves out states whose carrier spreads into the host's bands. Such a search misses a lower form in about 4% of cases. r²SCAN relaxed that start, and moved the light atom (Si#1) by ±0.02 Å along three axes. The other force constants began as the perfect supercell's in r²SCAN, with guessed springs for new bonds. Those that a local mode needs were then calculated, by further moves along it, until at least 95% of it lay along calculated moves. That analysis is by our own code. To compare methods, the screened hybrid HSE06 and the GGAs PBEsol and RPBE were each set to relax the defect in that cell, and to move it there along the highest of those modes, up to three (only the highest of a degenerate set), allowing for a small change in their shape. All keep that one lattice. Each method's own would change its values. There is no dispersion term, spin–orbit coupling, temperature or zero-point expansion of the lattice.", "lab_check": "For modes of heavier atoms, r²SCAN passed a check against 45 measured lines in semiconductors, with none in an oxide. It found no mode for one. Its harmonic values of the rest were 2.0% off on average and 9% at worst, and its changes between defects in one host were 8% off, with the right sign in 269 of the 270 that were over 3%. HSE06 was about 2% off, and PBEsol and RPBE 3 to 4% too low. Over both H and heavier atoms, 45 isotope shifts were 4.6% off. Most of the measured lines were read in abstracts, reviews and tables, and no mode in a gap of the host's bands was among them.", "known_error": "In 95 defects in oxides, nitrides and other crystals with wide gaps, a cell of about twice this size changed local modes by 0.5% on average and 2.6% at most, but for one that relaxed otherwise. A 2×2×2 k-mesh changed those of about 120 defects by 0.2% on average and 3% at most. Harder PAW files at 950 eV changed 115 defects' modes by 0.5% on average and 7% at most. Moving every atom changed three defects' by at most 0.2%. A mode near a band's edge can count as local in one cell and not in another, and one can be missed if it's weakly localised, above all in a gap, or if it lies mostly on a displaced neighbour. Under 1,000 cm⁻¹ HSE06's values, which come from its forces, are now and then rough. ", "definitions": "A local mode here lies outside the perfect crystal's phonon bands (over 1% above their top, or in a gap and 2.5% clear of them), and has at least 30% of its kinetic energy on the light atoms and their neighbours. The defect's other atoms may have modes of their own, which are given apart, and only where they were calculated and lie over 2% above the bands. The point group is that of the atoms within about 3 Å of the defect, to 0.05 Å. Modes that it makes degenerate are given as one, at their mean, since the cell's shape and its k-points can split them, and can lower the point group too. Wavenumbers are harmonic unless they're called anharmonic, and are for each element's commonest isotope. Whether a mode shows in infrared absorption or Raman scattering isn't calculated. A light atom's force constants and own wavenumbers are with every other atom held, along its three principal axes, and aren't lines of a spectrum. Its quartiles are those of the wavenumbers among which its kinetic energy along that axis is shared once all atoms move. Inside the host's bands these are rough, since they rest mostly on the perfect crystal's force constants, and are no sharp lines. A small v is a vacancy.", "structure_in_r²SCAN": {"shape": "One Ga lies 0.34 Å from a 4-fold site of Si, with 3 C at 1.95 to 1.96 Å and 1 Si at 2.27 Å. One Si lies on a 4-fold site of C, with 3 Si at 2.15 Å and 1 Ga at 2.27 Å. Those two atoms are 2.27 Å apart.", "point_group": "Cs", "atoms_Å": {"Si#1": "0.000 0.000 0.000", "Si#2": "1.758 -0.967 0.766", "Si#3": "-0.004 0.050 -2.148", "Si#4": "-1.768 -0.958 0.770", "Ga#5": "-0.009 2.126 0.790"}, "largest_force_left_eV/Å": 0.005}, "electrons_in_r²SCAN": {"net_spin_μB": 1, "moments_in_the_atoms'_spheres_μB": {"Si#1": 0.18, "Ga#5": 0.13}, "least_gap_within_one_spin_at_the_k_point_eV": 0.95, "energies_of_other_net_spins_above_it_unrelaxed_eV": {"3 μB": 2.79}}, "top_of_the_host's_phonon_bands_in_r²SCAN": "956 cm⁻¹, from the force constants of a perfect cell of 160 sites. Those lack the long-range field of the longest longitudinal optical waves, which may lie higher, or in a gap. Without that field a gap among the optical bands can also close, and a mode in it then isn't listed.", "local_modes": [{"r²SCAN_wavenumber_cm⁻¹": 675, "degeneracy": 1, "lies": "in the gap between the host's phonon bands, from 627 to 740 cm⁻¹", "shares_of_its_kinetic_energy": {"Si#1": 0.45, "Si#3": 0.22, "Si#2": 0.19}, "moves_for_a_longest_of_1": {"Si#1": "0.36 -0.30 0.88", "Si#2": "-0.51 0.29 -0.26", "Si#3": "-0.02 0.02 -0.71", "Si#4": "0.09 0.07 -0.09"}, "changes_of_bonds_with_those_moves": {"Si#1–Si#2": -1.39, "Si#1–Si#3": 1.6, "Si#1–Si#4": -0.3}, "direction_of_Si#1's_move": "28° from the c axis", "isotopes_in_r²SCAN": [{"change": "³⁰Si in place of ²⁸Si at Si#1", "wavenumber_cm⁻¹": 665, "shift_cm⁻¹": -10.0}], "by_method_cm⁻¹": {"r²SCAN": 675, "HSE06": 674, "PBEsol": 654, "RPBE": 662}, "methods'_range_as_%_of_their_mean": 3.2}, {"r²SCAN_wavenumber_cm⁻¹": 663, "degeneracy": 1, "lies": "in the gap between the host's phonon bands, from 627 to 740 cm⁻¹", "shares_of_its_kinetic_energy": {"Si#1": 0.43, "Si#4": 0.27, "Si#2": 0.13, "Si#3": 0.05}, "moves_for_a_longest_of_1": {"Si#1": "0.93 0.06 -0.36", "Si#2": "-0.46 0.26 -0.17", "Si#3": "-0.06 0.01 0.32", "Si#4": "-0.65 -0.36 0.29"}, "changes_of_bonds_with_those_moves": {"Si#1–Si#2": -1.16, "Si#1–Si#3": -0.68, "Si#1–Si#4": 1.72}, "direction_of_Si#1's_move": "69° from the c axis", "isotopes_in_r²SCAN": [{"change": "³⁰Si in place of ²⁸Si at Si#1", "wavenumber_cm⁻¹": 653, "shift_cm⁻¹": -9.5}, {"change": "³⁰Si in place of ²⁸Si at Si#4", "wavenumber_cm⁻¹": 657, "shift_cm⁻¹": -5.8}], "by_method_cm⁻¹": {"r²SCAN": 663, "HSE06": 663, "PBEsol": 638, "RPBE": 649}, "methods'_range_as_%_of_their_mean": 3.8}], "light_atoms_in_r²SCAN": [{"atom": "Si#1", "neighbours_Å": {"Si#2": 2.147, "Si#3": 2.149, "Si#4": 2.153, "Ga#5": 2.268}, "principal_axes": [{"axis": "0.22 -0.28 0.94", "force_constant_eV/Å²": 27.5, "own_wavenumber_cm⁻¹": 517, "quartiles_cm⁻¹": [220, 560, 680]}, {"axis": "0.97 0.00 -0.23", "force_constant_eV/Å²": 25.6, "own_wavenumber_cm⁻¹": 498, "quartiles_cm⁻¹": [220, 450, 660]}, {"axis": "-0.07 -0.96 -0.27", "force_constant_eV/Å²": 17.8, "own_wavenumber_cm⁻¹": 416, "quartiles_cm⁻¹": [220, 400, 450]}]}], "bonds_by_method_Å": {"mean from Si#1 to Si#2, Si#3 and Si#4": {"r²SCAN": 2.15, "HSE06": 2.153, "PBEsol": 2.159, "RPBE": 2.156}}, "host_crystal": {"primitive_cell_Å": ["3.0779 0.0000 0.0000", "-1.5390 2.6655 0.0000", "0.0000 0.0000 10.0772"], "supercell_matrices": {"96 sites": [[4, 2, 0], [-2, 2, 0], [1, 2, 1]]}}, "run_times": ["r²SCAN relaxation, force constants and local modes, in VASP, in the small cell (96 atoms): 3,226 s on 16 vCPUs (AMD EPYC).", "HSE06 relaxation and displacements, in VASP, in the small cell (96 atoms): 2,261 s on 32 vCPUs (AMD EPYC).", "PBEsol relaxation and displacements, in VASP, in the small cell (96 atoms): 555 s on 16 vCPUs (AMD EPYC).", "RPBE relaxation and displacements, in VASP, in the small cell (96 atoms): 588 s on 16 vCPUs (AMD EPYC).", "r²SCAN single point at another spin, in VASP, in the small cell (96 atoms): 162 s on 16 vCPUs (Intel Xeon)."]}